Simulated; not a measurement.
{"formula": "Mg3RhGa", "space_group": "Cmcm", "property": "orbital make-up of the electronic states", "method": {"name": "r²SCAN, with Löwdin's projections of the states", "program": "our DFT code", "known_error": "In our tests on 61 crystals, our DFT code and VASP agreed within 0.05 eV on a centre and 1 point on a share nine times in ten, but another choice of orbitals often changes a share by 10 to 60% of itself, and typically moves a centre by 0.1 eV, or by 0.3 for an early metal's d and 0.7 for a metal's p."}, "notes": ["Our DFT code projects the states on free atoms' orbitals, made orthogonal by Löwdin's method, and our own script averages over energy, so counts and shares are approximate.", "A shell's centre is the mean energy of the middle 80% of its filled states, over all its element's atoms, and its marks are the means around their 10% and 90% points. Its count includes its share of the bonds, so a formally empty shell has one too.", "Energies are from the Fermi level, and states are counted down to −12 eV, or −17 for Ga 4s and Ga 4p. A shell may have gaps between its marks, so its centre is a mean and needn't be a level. Weight in a distant band can pull a mark far out, and the centre too.", "Densities of states are of both spins, and are converged to about 5%, except beside narrow peaks and in dips. Those at the Fermi level are averaged over about 0.1 eV, so beside a steep edge they take in its tail.", "The rest of the states lies in shells that aren't named, such as most elements' outer s, or in no orbital, as between the atoms. Most metals' empty p shells aren't projected on, so their neighbours' counts and shares take in part of that weight."], "structure": {"cell": {"a": 4.398, "b": 9.302, "c": 8.755}, "sites": [["Mg", "4c", 0, 0.4108, 0.25], ["Mg", "8f", 0, 0.3037, 0.5881], ["Rh", "4c", 0, 0.12, 0.25], ["Ga", "4a", 0, 0, 0]], "relaxed_in": "r²SCAN", "starting_structure": "a guess, made by putting other elements into another crystal's structure, and relaxing or resizing it with learned potentials"}, "values": {"filled_shells": {"Rh 4d": {"electrons_per_atom": 8.8, "centre_eV": -2.64, "lower_mark_eV": -3.9, "upper_mark_eV": -1.5}, "Ga 4s": {"electrons_per_atom": 1.5, "centre_eV": -6.71, "lower_mark_eV": -8.3, "upper_mark_eV": -2.7}, "Ga 4p": {"electrons_per_atom": 3.2, "centre_eV": -2.86, "lower_mark_eV": -5.2, "upper_mark_eV": -0.6}}, "states_at_the_fermi_level_per_eV_per_atom": 0.25, "mean_states_per_eV_per_atom_in_ranges_from_the_fermi_level": {"−1.5 to 0 eV": 0.36, "−0.3 to 0 eV": 0.23, "0 to 0.3 eV": 0.3, "0 to 1.5 eV": 0.33}, "shares_at_the_fermi_level_percent": {"Ga 4p": 39, "Rh 4d": 21, "Ga 4s": 2, "the rest": 37}, "states_at_the_fermi_level_per_eV_per_atom_of_its_element": {"Rh 4d": 0.26, "Ga 4s": 0.029, "Ga 4p": 0.48}}, "ground_state": {"method": "r²SCAN", "program": "our DFT code", "energy_above_hull_meV_per_atom": 0, "magnetic_order": "none"}, "notes_on_the_results": {"notes": ["Within 1.5 eV of the Fermi level the density of states, per eV and atom and averaged over about 0.1 eV, is highest (0.49) at −1.00 eV. Within 1.5 eV of the Fermi level it is lowest (0.22) at −0.15 eV."]}, "run_times": {"this_property": ["Our DFT code, r²SCAN single point with density of states (10 atoms, 324 k-points, 2,312-point k-mesh for the density of states): 20 s on 16 vCPUs (AMD EPYC)."]}}